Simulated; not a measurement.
{"series": "Adsorption of the chlorosilanes on GaN(10-10), with one NH₂ on each top Ga and one H on each top N", "what_changes": "the number of Cl", "about": "These values are gathered from the members' own records, and the series may have further members that aren't given here. A pair of members is compared in the methods that have both. The methods disagree on it if two put it in opposite orders, each by more than any stated margin, and it's otherwise too close to tell if one is within that margin. Signs are counted likewise. A percentage is null where the mean size is within the margin. Agreement between methods doesn't show that they're right.", "quantities": [{"quantity": "adsorption energy, in eV", "methods_and_checks": ["Plane-wave PAW DFT, with one adsorbate in a periodic slab's cell. A learned potential proposed the poses, r²SCAN+rVV10 relaxed the best, and the other functionals took its lowest structure, which they relaxed again on metals and left as it was elsewhere, so another form may be lower in them. Each value is for the lowest structure found in which the adsorbate stays whole, counted from the clean slab and the free adsorbate, and is negative for binding. A member that reacted in every start, or in effect in its lowest structure, is missing. Reactions weren't searched for and no barrier was calculated, so a member with no remark on a lower product may be only metastable too. Members can also differ in their cell, as each one's coverage shows, and unlike surfaces in their slab's thickness and in how fully they're ended."], "members": [{"member": "SiH4", "note": "1.0 per nm²; no bond to the surface; its class is unchecked against measurements", "r²SCAN+rVV10": -0.28, "rev-vdW-DF2": -0.22, "RPBE-D3": -0.26, "HSE06-D3": -0.34, "ωB97M-V": -0.31}, {"member": "SiH2Cl2", "note": "1.0 per nm²; Si bonded to the surface's N at 1.95 Å, hydrogen-bonded; its class is unchecked against measurements", "r²SCAN+rVV10": -1.24, "rev-vdW-DF2": -1.06, "RPBE-D3": -1.07, "HSE06-D3": -1.45, "ωB97M-V": -1.2}, {"member": "SiCl4", "note": "1.0 per nm²; Si bonded to the surface's N at 1.95 Å, hydrogen-bonded; the search also met a lower product of a reaction, at -1.53 eV in r²SCAN+rVV10; its class is unchecked against measurements", "r²SCAN+rVV10": -1.2, "rev-vdW-DF2": -1.02, "RPBE-D3": -1.07, "HSE06-D3": -1.4, "ωB97M-V": -1.25}], "agreement": {"margin": 0.05, "all methods": {"on_each_member's_sign": {"agree": 3, "disagree": 0}, "on_each_pair's_order": {"agree": 2, "disagree": 0, "too_close_to_tell": 1}}, "rev-vdW-DF2 against r²SCAN+rVV10": {"on_each_member's_sign": {"agree": 3, "disagree": 0}, "on_each_pair's_order": {"agree": 2, "disagree": 0, "too_close_to_tell": 1}, "mean_difference": 0.14, "mean_absolute_difference_as_percent_of_the_mean_size": 15.4, "mean_absolute_difference_in_changes_between_members_as_percent_of_their_mean_size": 12.5}, "RPBE-D3 against r²SCAN+rVV10": {"on_each_member's_sign": {"agree": 3, "disagree": 0}, "on_each_pair's_order": {"agree": 2, "disagree": 0, "too_close_to_tell": 1}, "mean_difference": 0.107, "mean_absolute_difference_as_percent_of_the_mean_size": 11.8, "mean_absolute_difference_in_changes_between_members_as_percent_of_their_mean_size": 15.6}, "HSE06-D3 against r²SCAN+rVV10": {"on_each_member's_sign": {"agree": 3, "disagree": 0}, "on_each_pair's_order": {"agree": 2, "disagree": 0, "too_close_to_tell": 1}, "mean_difference": -0.157, "mean_absolute_difference_as_percent_of_the_mean_size": 17.3, "mean_absolute_difference_in_changes_between_members_as_percent_of_their_mean_size": 15.6}, "ωB97M-V against r²SCAN+rVV10": {"on_each_member's_sign": {"agree": 3, "disagree": 0}, "on_each_pair's_order": {"agree": 2, "disagree": 0, "too_close_to_tell": 1}, "mean_difference": -0.0133, "mean_absolute_difference_as_percent_of_the_mean_size": 4.4, "mean_absolute_difference_in_changes_between_members_as_percent_of_their_mean_size": 9.4}}}]}